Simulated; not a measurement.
{"property": "local vibrational modes of a defect", "host": "zinc-blende GaP", "formula": "GaP", "defect": "Cd on a site of Ga paired with Si on a site of Ga", "symbol": "Cd_Ga–Si_Ga", "charge": "0", "space_group_of_the_host": "F-43m", "series": ["Local modes of Si on a site of Ga paired with another defect, in zinc-blende GaP", "Local modes of Cd_Ga–Si_Ga in zinc-blende GaP, by charge", "Local modes of Cd_Ga–Si_Ga(0) across hosts"], "method": "Every value is calculated by DFT, and not measured, in the plane-wave PAW program VASP 6.6.1, and is in the meta-GGA r²SCAN unless it's under another method's name. The cell has 64 sites, on the lattice of r²SCAN in our DFT code, with a shifted 2×2×2 k-mesh, a cutoff of 500 eV and the PAW files Cd_GW, Ga_d_GW, P_GW and Si. Each run began with a rough one in PBEsol. The form and spin that it starts from were the lowest at this charge in HSE06, in a search of many sites, shapes and spins in our DFT code, on an earlier build, in which this charge is stable for some Fermi levels. That leaves out states whose carrier spreads into the host's bands. Such a search misses a lower form in about 4% of cases. r²SCAN relaxed that start, and moved the light atom (Si#1) by ±0.02 Å along three axes. The other force constants began as the perfect supercell's in r²SCAN, with guessed springs for new bonds. Those that a local mode needs were then calculated, by further moves along it, until at least 95% of it lay along calculated moves. That analysis is by our own code. To compare methods, r²SCAN, the screened hybrid HSE06 and the GGAs PBEsol and RPBE were each set to relax the defect in a cell of 64 sites with one k-point, and to move it there along the highest of those modes, up to three (only the highest of a degenerate set), allowing for a small change in their shape. All keep that one lattice. Each method's own would change its values. There is no dispersion term, spin–orbit coupling, temperature or zero-point expansion of the lattice.", "lab_check": "For modes of heavier atoms, r²SCAN passed a check against 45 measured lines in semiconductors, with none in an oxide. It found no mode for one. Its harmonic values of the rest were 2.0% off on average and 9% at worst, and its changes between defects in one host were 8% off, with the right sign in 269 of the 270 that were over 3%. HSE06 was about 2% off, and PBEsol and RPBE 3 to 4% too low. Over both H and heavier atoms, 45 isotope shifts were 4.6% off. Most of the measured lines were read in abstracts, reviews and tables, and no mode in a gap of the host's bands was among them.", "known_error": "No larger cell was tried in this host. In silicon, a cell of this size with this k-mesh mostly gave wavenumbers up to 3% lower than one of 216 sites, and another structure for H beside Pt or Ag. Harder PAW files at 950 eV changed 115 defects' modes by 0.5% on average and 7% at most. Moving every atom changed three defects' by at most 0.2%. A mode near a band's edge can count as local in one cell and not in another, and one can be missed if it's weakly localised, above all in a gap, or if it lies mostly on a displaced neighbour. Under 1,000 cm⁻¹ HSE06's values, which come from its forces, are now and then rough. ", "definitions": "A local mode here lies outside the perfect crystal's phonon bands (over 1% above their top, or in a gap and 2.5% clear of them), and has at least 30% of its kinetic energy on the light atoms and their neighbours. The defect's other atoms may have modes of their own, which are given apart, and only where they were calculated and lie over 2% above the bands. The point group is that of the atoms within about 3 Å of the defect, to 0.05 Å. Modes that it makes degenerate are given as one, at their mean, since the cell's shape and its k-points can split them, and can lower the point group too. Wavenumbers are harmonic unless they're called anharmonic, and are for each element's commonest isotope. Whether a mode shows in infrared absorption or Raman scattering isn't calculated. A light atom's force constants and own wavenumbers are with every other atom held, along its three principal axes, and aren't lines of a spectrum. Its quartiles are those of the wavenumbers among which its kinetic energy along that axis is shared once all atoms move. Inside the host's bands these are rough, since they rest mostly on the perfect crystal's force constants, and are no sharp lines. A small v is a vacancy.", "structure_in_r²SCAN": {"shape": "One Si lies on a 4-fold site of Ga, with 4 P at 2.24 to 2.30 Å. One Cd lies on a 4-fold site of Ga, with 4 P at 2.48 to 2.52 Å. Those two atoms are 3.88 Å apart.", "point_group": "Cs", "atoms_Å": {"Si#1": "0.000 0.000 0.000", "P#2": "-1.260 1.261 -1.357", "P#3": "1.325 -1.325 -1.293", "P#4": "-1.336 -1.299 1.342", "P#5": "1.299 1.337 1.342", "Cd#6": "-2.743 2.743 0.033"}, "largest_force_left_eV/Å": 0.009}, "electrons_in_r²SCAN": {"net_spin_μB": 0, "least_gap_within_one_spin_at_the_k_point_eV": 2.06, "energies_of_other_net_spins_above_it_unrelaxed_with_64_sites_and_one_k_point_eV": {"2 μB": 2.05}}, "top_of_the_host's_phonon_bands_in_r²SCAN": "398 cm⁻¹, from the force constants of a perfect cell of 216 sites. Those lack the long-range field of the longest longitudinal optical waves, which may lie higher, or in a gap. Without that field a gap among the optical bands can also close, and a mode in it then isn't listed.", "local_modes": [{"r²SCAN_wavenumber_cm⁻¹": 478, "degeneracy": 1, "lies": "20% above the host's phonon bands", "motion": "It mainly stretches P#2–Si#1.", "shares_of_its_kinetic_energy": {"Si#1": 0.57, "P#2": 0.33, "P#3": 0.05}, "moves_for_a_longest_of_1": {"Si#1": "0.62 -0.62 0.48", "P#2": "-0.40 0.40 -0.45", "P#3": "-0.20 0.20 0.07", "P#4": "0.00 0.12 -0.11", "P#5": "-0.12 0.00 -0.11"}, "changes_of_bonds_with_those_moves": {"Si#1–P#2": 1.71, "Si#1–P#3": -0.72, "Si#1–P#4": -0.4, "Si#1–P#5": -0.4}, "direction_of_Si#1's_move": "7° from a ⟨111⟩ direction", "isotopes_in_r²SCAN": [{"change": "³⁰Si in place of ²⁸Si at Si#1", "wavenumber_cm⁻¹": 469, "shift_cm⁻¹": -9.0}], "by_method_with_64_sites_and_one_k_point_cm⁻¹": {"r²SCAN": 476, "HSE06": 486, "PBEsol": 464, "RPBE": 477}, "methods'_range_as_%_of_their_mean": 4.6}, {"r²SCAN_wavenumber_cm⁻¹": 458, "degeneracy": 1, "lies": "15% above the host's phonon bands", "shares_of_its_kinetic_energy": {"Si#1": 0.54, "P#3": 0.27, "P#5": 0.07, "P#4": 0.07}, "moves_for_a_longest_of_1": {"Si#1": "-0.33 0.34 0.88", "P#2": "-0.05 0.04 -0.14", "P#3": "0.39 -0.39 -0.38", "P#4": "0.19 0.10 -0.25", "P#5": "-0.10 -0.19 -0.26"}, "changes_of_bonds_with_those_moves": {"Si#1–P#2": 0.3, "Si#1–P#3": 1.56, "Si#1–P#4": -0.83, "Si#1–P#5": -0.84}, "direction_of_Si#1's_move": "26° from a ⟨111⟩ direction", "isotopes_in_r²SCAN": [{"change": "³⁰Si in place of ²⁸Si at Si#1", "wavenumber_cm⁻¹": 449, "shift_cm⁻¹": -8.3}], "by_method_with_64_sites_and_one_k_point_cm⁻¹": {"r²SCAN": 459, "HSE06": 469, "PBEsol": 446, "RPBE": 458}, "methods'_range_as_%_of_their_mean": 5.0}, {"r²SCAN_wavenumber_cm⁻¹": 446, "degeneracy": 1, "lies": "12% above the host's phonon bands", "shares_of_its_kinetic_energy": {"Si#1": 0.54, "P#4": 0.19, "P#5": 0.18, "P#2": 0.02}, "moves_for_a_longest_of_1": {"Si#1": "0.71 0.70 0.00", "P#2": "-0.14 -0.14 0.00", "P#3": "-0.10 -0.10 0.00", "P#4": "-0.36 -0.35 0.25", "P#5": "-0.34 -0.35 -0.25"}, "changes_of_bonds_with_those_moves": {"Si#1–P#4": 1.36, "Si#1–P#5": -1.35}, "direction_of_Si#1's_move": "0° from a ⟨110⟩ direction", "isotopes_in_r²SCAN": [{"change": "³⁰Si in place of ²⁸Si at Si#1", "wavenumber_cm⁻¹": 438, "shift_cm⁻¹": -8.0}], "by_method_with_64_sites_and_one_k_point_cm⁻¹": {"r²SCAN": 448, "HSE06": 461, "PBEsol": 440, "RPBE": 451}, "methods'_range_as_%_of_their_mean": 4.7}], "light_atoms_in_r²SCAN": [{"atom": "Si#1", "neighbours_Å": {"P#2": 2.24, "P#3": 2.276, "P#4": 2.297, "P#5": 2.297}, "principal_axes": [{"axis": "-0.60 0.60 -0.53", "force_constant_eV/Å²": 15.5, "own_wavenumber_cm⁻¹": 388, "quartiles_cm⁻¹": [240, 480, 480]}, {"axis": "-0.38 0.37 0.85", "force_constant_eV/Å²": 14.1, "own_wavenumber_cm⁻¹": 370, "quartiles_cm⁻¹": [220, 460, 460]}, {"axis": "0.71 0.71 0.00", "force_constant_eV/Å²": 13.5, "own_wavenumber_cm⁻¹": 362, "quartiles_cm⁻¹": [240, 450, 450]}]}], "bonds_by_method_with_64_sites_and_one_k_point_Å": {"mean from Si#1 to P#2, P#3, P#4 and P#5": {"r²SCAN": 2.277, "HSE06": 2.273, "PBEsol": 2.284, "RPBE": 2.273}}, "host_crystal": {"primitive_cell_Å": ["2.7260 -2.7260 0.0000", "-2.7260 0.0000 -2.7260", "2.7260 2.7260 0.0000"], "supercell_matrices": {"64 sites": [[-2, -4, -2], [-2, 0, 2], [-2, 0, -2]]}}, "run_times": ["r²SCAN relaxation, force constants and local modes, in VASP, in the small cell, on a 2×2×2 k-mesh (64 atoms): 3,543 s on 32 vCPUs (AMD EPYC).", "r²SCAN relaxation and displacements, in VASP, in the small cell (64 atoms): 2,724 s on 16 vCPUs (Intel Xeon).", "HSE06 relaxation and displacements, in VASP, in the small cell (64 atoms): 1,649 s on 32 vCPUs (Intel Xeon).", "PBEsol relaxation and displacements, in VASP, in the small cell (64 atoms): 515 s on 16 vCPUs (AMD EPYC).", "RPBE relaxation and displacements, in VASP, in the small cell (64 atoms): 395 s on 16 vCPUs (Intel Xeon).", "r²SCAN single point at another spin, in VASP, in the small cell (64 atoms): 154 s on 16 vCPUs (Intel Xeon)."]}